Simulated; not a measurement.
{"formula": "AcIrF7", "space_group": "P2_1", "property": "magnetic ground state among collinear orders", "method": {"name": "r²SCAN", "program": "The DFT code, and the DFT code for spin–orbit coupling, in r²SCAN's locally collinear form", "known_error": "On insulators without a U in our tests, it told rightly whether a magnet has a net moment or is an antiferromagnet in 124 of 135, missed measured ordered moments by 0.4 μB on average, and gave an order to 9 of 22 that really have none."}, "notes": ["The moments are spins alone, and a site's is that within a sphere whose radius is about 0.4 of its atom's shortest bond. That holds only a third to three quarters of a 4d or 5d ion's spin.", "A label such as F3 counts that element's sites, in the structure's order.", "The values with spin–orbit coupling rest on a further run, with no atom moved and the spins started along c. All the others leave it out.", "The magnetic orders were compared without spin–orbit coupling, which is strong on Ir, and can change which is lowest."], "caution": "Some of these results are doubtful; see the notes after them.", "structure": {"cell": {"a": 6.526, "b": 5.502, "c": 8.596, "beta": 100.7}, "sites": [["Ac", "2a", 0.1704, 0, 0.1872], ["Ir", "2a", 0.3009, 0.0092, 0.7188], ["F", "2a", 0.0428, 0.8188, 0.715], ["F", "2a", 0.0809, 0.6266, 0.0405], ["F", "2a", 0.1319, 0.2972, 0.7082], ["F", "2a", 0.2515, 0.9917, 0.4925], ["F", "2a", 0.3546, 0.0338, 0.9469], ["F", "2a", 0.4444, 0.6992, 0.2841], ["F", "2a", 0.5242, 0.225, 0.2649]], "relaxed_in": "r²SCAN", "starting_structure": "a guess, made by putting other elements into another crystal's structure, and relaxing or resizing it with learned potentials"}, "values": {"magnetic_order": "ferromagnetic", "kind_of_order_is_decided_in_this_method": false, "net_moment_μB_per_formula_unit": 1.0, "magnetisation_T": 0.077, "site_moments_μB": {"Ir": 0.51, "F3": 0.06, "F4": 0.07, "F5": 0.05, "F7": 0.06}, "with_spin_orbit": {"sizes_of_spin_moments_μB": {"Ir": 0.23}, "net_spin_moment_μB_per_formula_unit": 0.46}, "without_it_on_the_same_k_points": {"sizes_of_spin_moments_μB": {"Ir": 0.51}, "net_spin_moment_μB_per_formula_unit": 1.0}, "list_of_orders": [{"order": "parallel spins", "energy_meV_per_magnetic_atom": 0}, {"order": "spins opposed in none of the Ir–Ir pairs at 5.50 Å, none at 5.63 Å, none at 5.67 Å, all at 5.75 Å and none at 6.53 Å", "energy_meV_per_magnetic_atom": 0.5}, {"order": "spins opposed in none of the Ir–Ir pairs at 5.50 Å, all at 5.63 Å, none at 5.67 Å, none at 5.75 Å and all at 6.53 Å", "energy_meV_per_magnetic_atom": 0.7}, {"order": "spins opposed in none of the Ir–Ir pairs at 5.50 Å, none at 5.63 Å, all at 5.67 Å, none at 5.75 Å and all at 6.53 Å", "energy_meV_per_magnetic_atom": 0.7}, {"order": "spins opposed in all of the Ir–Ir pairs at 5.50 Å, half at 5.63 Å, half at 5.67 Å, half at 5.75 Å and none at 6.53 Å", "energy_meV_per_magnetic_atom": 0.8}]}, "ground_state": {"method": "r²SCAN", "program": "The DFT code, and the DFT code for spin–orbit coupling, in r²SCAN's locally collinear form", "energy_above_hull_meV_per_atom": 0}, "notes_on_the_results": {"notes": ["By their coarse meshes of k-points, the list's energies can be several meV off.", "The lowest orders that were compared lie within 1 meV per magnetic atom of each other, so in this method the crystal would order only below about 10 K, if at all, unless other pairs of spins couple more strongly.", "The magnetic order is undecided, since the lowest states are too close to rank with confidence. One of them has opposed spins and no net moment, and the values are for another.", "This is the lowest state found from 11 collinear starts. The list's distances and energies, per Ir, are from rougher runs with fewer k-points, on the structure relaxed from parallel spins. With the full k-points, and relaxed only where that promised a gain, the best other state lies 0.3 meV per Ir higher. In the rougher runs, an opposed order at +0.8 meV per Ir has a gap in r²SCAN that is 0.06 eV wider than parallel spins'. The list leaves out further states, from +0.9 up.", "Without a U, the gap in r²SCAN of a compound with moments on an open d shell can be several times too narrow.", "The two runs' gaps are 0.71 eV with the coupling and 0.63 eV without it, and the gap that is given adds that change to the ground state's own. The spins' common axis was held where it started, and another may be lower in energy. The DFT code warned that the run with the coupling may be on a saddle point, so there may be a lower state.", "With spin–orbit coupling, Ir's spin density can point many ways within each atom, and r²SCAN has no unique form for that. The run with it takes the locally collinear form, which follows the spin's direction at each point. The gap and Ir's spin can depend strongly on that choice, and on the code. The projected form, which is the DFT code's default and takes only the spin along one axis, tends to give narrower gaps, and the multicollinear form wider ones. None is known to be the most accurate.", "The integral of the spin density's size, whatever its direction, is 1.07 μB per formula unit with the coupling and 1.08 without it."]}}